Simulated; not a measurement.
{"series": "Wet etching by water, helped by HF, with 3 further water molecules: MH₂ with two M′H₃ groups, one of which leaves", "what_changes": "the elements M and M′", "about": "These values are gathered from the members' own records, and the series may have further members that aren't given here. A pair of members is compared in the methods that have both. The methods disagree on it if two put it in opposite orders, each by more than any stated margin, and it's otherwise too close to tell if one is within that margin. Signs are counted likewise. A percentage is null where the mean size is within the margin. Agreement between methods doesn't show that they're right.", "quantities": [{"quantity": "the free-energy barrier at 25 °C, in kJ/mol, as the largest rise from the separate reactants, their complex or an intermediate", "methods_and_checks": ["Each cluster is a free molecule, whose name gives the bond that breaks after a dash, or as atoms 1 and 2 of its SMILES, and one step's rate isn't a film's etch rate. The functionals' values are def2-TZVPD single points by PySCF 2.15.1, in SMD water unless another continuum is named, on B3LYP-D4's structures, which a learned potential proposed, and with B3LYP-D4's vibrations. Any CCSD(T) is Psi4 1.11's DLPNO, with MP2's correction to the basis limit and ωB97M-V's solvation. The separate reactants are the cluster alone, and the etchant with its waters, each at 1 mol/L but for water, which is pure. Every method's barrier is along the path whose top is the lowest found by ωB97M-V, though it may start from a minimum beside that path, and every method's highest free energy is on that same path, which needn't be the lowest by the other methods. These calculations missed their check against measurements. ωB97M-V's barriers are 13 kJ/mol (17%) off on average for molecules in water, and order 49 of 53 clearly different pairs rightly, but its differences are about as far off as the measured ones are large. Against films' etch rates it's 27 kJ/mol (30%) off for Si, Ge and their compounds, and 44 (54%) too low for metals' oxides. It orders only 24 of 35 clear pairs of films rightly, and wrongly makes nitride faster than silica in dilute HF, and Ge slower than Si in H₂O₂.", "Water's own path also runs in such a bath, so a barrier above water's doesn't mean that this etchant slows the step."], "members": [{"member": "SiH₂(SiH₃)–SiH₃", "note": "Direct.", "ωB97M-V": 139.7, "PBE0-D3(BJ)": 142.7, "r²SCAN-D4": 137.7, "LC-ωPBE-D3(BJ)": 150.5, "CCSD(T)": 155.4, "ωB97M-V in C-PCM": 147.2}, {"member": "SiH₂(GeH₃)–GeH₃", "note": "Direct.", "ωB97M-V": 124.2, "PBE0-D3(BJ)": 122.5, "r²SCAN-D4": 117.5, "LC-ωPBE-D3(BJ)": 135.8, "ωB97M-V in C-PCM": 136.2}, {"member": "GeH₂(SiH₃)–SiH₃", "note": "Direct.", "ωB97M-V": 182.9, "PBE0-D3(BJ)": 185.0, "r²SCAN-D4": 177.2, "LC-ωPBE-D3(BJ)": 190.6, "ωB97M-V in C-PCM": 194.6}, {"member": "GeH₂(GeH₃)–GeH₃", "note": "Direct.", "ωB97M-V": 164.9, "PBE0-D3(BJ)": 169.7, "r²SCAN-D4": 164.6, "LC-ωPBE-D3(BJ)": 177.1, "ωB97M-V in C-PCM": 182.4}], "agreement": {"margin": 4.0, "all methods": {"on_each_member's_sign": {"agree": 4, "disagree": 0}, "on_each_pair's_order": {"agree": 6, "disagree": 0}}, "PBE0-D3(BJ) against ωB97M-V": {"on_each_member's_sign": {"agree": 4, "disagree": 0}, "on_each_pair's_order": {"agree": 6, "disagree": 0}, "mean_difference": 2.05, "mean_absolute_difference_as_percent_of_the_mean_size": 1.9, "mean_absolute_difference_in_changes_between_members_as_percent_of_their_mean_size": 10.1}, "r²SCAN-D4 against ωB97M-V": {"on_each_member's_sign": {"agree": 4, "disagree": 0}, "on_each_pair's_order": {"agree": 6, "disagree": 0}, "mean_difference": -3.68, "mean_absolute_difference_as_percent_of_the_mean_size": 2.4, "mean_absolute_difference_in_changes_between_members_as_percent_of_their_mean_size": 11.4}, "LC-ωPBE-D3(BJ) against ωB97M-V": {"on_each_member's_sign": {"agree": 4, "disagree": 0}, "on_each_pair's_order": {"agree": 6, "disagree": 0}, "mean_difference": 10.6, "mean_absolute_difference_as_percent_of_the_mean_size": 6.9, "mean_absolute_difference_in_changes_between_members_as_percent_of_their_mean_size": 7.1}, "ωB97M-V in C-PCM against ωB97M-V": {"on_each_member's_sign": {"agree": 4, "disagree": 0}, "on_each_pair's_order": {"agree": 6, "disagree": 0}, "mean_difference": 12.2, "mean_absolute_difference_as_percent_of_the_mean_size": 8.0, "mean_absolute_difference_in_changes_between_members_as_percent_of_their_mean_size": 15.1}}}, {"quantity": "the path's highest free energy above the separate reactants at 25 °C, in kJ/mol", "methods_and_checks": ["Each cluster is a free molecule, whose name gives the bond that breaks after a dash, or as atoms 1 and 2 of its SMILES, and one step's rate isn't a film's etch rate. The functionals' values are def2-TZVPD single points by PySCF 2.15.1, in SMD water unless another continuum is named, on B3LYP-D4's structures, which a learned potential proposed, and with B3LYP-D4's vibrations. Any CCSD(T) is Psi4 1.11's DLPNO, with MP2's correction to the basis limit and ωB97M-V's solvation. The separate reactants are the cluster alone, and the etchant with its waters, each at 1 mol/L but for water, which is pure. Every method's barrier is along the path whose top is the lowest found by ωB97M-V, though it may start from a minimum beside that path, and every method's highest free energy is on that same path, which needn't be the lowest by the other methods. These calculations missed their check against measurements. ωB97M-V's barriers are 13 kJ/mol (17%) off on average for molecules in water, and order 49 of 53 clearly different pairs rightly, but its differences are about as far off as the measured ones are large. Against films' etch rates it's 27 kJ/mol (30%) off for Si, Ge and their compounds, and 44 (54%) too low for metals' oxides. It orders only 24 of 35 clear pairs of films rightly, and wrongly makes nitride faster than silica in dilute HF, and Ge slower than Si in H₂O₂.", "Water's own path also runs in such a bath, so a barrier above water's doesn't mean that this etchant slows the step."], "members": [{"member": "SiH₂(SiH₃)–SiH₃", "ωB97M-V": 139.7, "PBE0-D3(BJ)": 142.7, "r²SCAN-D4": 137.7, "LC-ωPBE-D3(BJ)": 150.5, "CCSD(T)": 155.4, "ωB97M-V in C-PCM": 147.2}, {"member": "SiH₂(GeH₃)–GeH₃", "ωB97M-V": 124.2, "PBE0-D3(BJ)": 122.5, "r²SCAN-D4": 117.5, "LC-ωPBE-D3(BJ)": 135.8, "ωB97M-V in C-PCM": 136.2}, {"member": "GeH₂(SiH₃)–SiH₃", "ωB97M-V": 182.9, "PBE0-D3(BJ)": 185.0, "r²SCAN-D4": 177.2, "LC-ωPBE-D3(BJ)": 190.6, "ωB97M-V in C-PCM": 194.6}, {"member": "GeH₂(GeH₃)–GeH₃", "ωB97M-V": 164.9, "PBE0-D3(BJ)": 169.7, "r²SCAN-D4": 164.6, "LC-ωPBE-D3(BJ)": 177.1, "ωB97M-V in C-PCM": 182.4}], "agreement": {"margin": 4.0, "all methods": {"on_each_member's_sign": {"agree": 4, "disagree": 0}, "on_each_pair's_order": {"agree": 6, "disagree": 0}}, "PBE0-D3(BJ) against ωB97M-V": {"on_each_member's_sign": {"agree": 4, "disagree": 0}, "on_each_pair's_order": {"agree": 6, "disagree": 0}, "mean_difference": 2.05, "mean_absolute_difference_as_percent_of_the_mean_size": 1.9, "mean_absolute_difference_in_changes_between_members_as_percent_of_their_mean_size": 10.1}, "r²SCAN-D4 against ωB97M-V": {"on_each_member's_sign": {"agree": 4, "disagree": 0}, "on_each_pair's_order": {"agree": 6, "disagree": 0}, "mean_difference": -3.68, "mean_absolute_difference_as_percent_of_the_mean_size": 2.4, "mean_absolute_difference_in_changes_between_members_as_percent_of_their_mean_size": 11.4}, "LC-ωPBE-D3(BJ) against ωB97M-V": {"on_each_member's_sign": {"agree": 4, "disagree": 0}, "on_each_pair's_order": {"agree": 6, "disagree": 0}, "mean_difference": 10.6, "mean_absolute_difference_as_percent_of_the_mean_size": 6.9, "mean_absolute_difference_in_changes_between_members_as_percent_of_their_mean_size": 7.1}, "ωB97M-V in C-PCM against ωB97M-V": {"on_each_member's_sign": {"agree": 4, "disagree": 0}, "on_each_pair's_order": {"agree": 6, "disagree": 0}, "mean_difference": 12.2, "mean_absolute_difference_as_percent_of_the_mean_size": 8.0, "mean_absolute_difference_in_changes_between_members_as_percent_of_their_mean_size": 15.1}}}]}